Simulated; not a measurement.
{"material": "Fm-3m GeTe(100) on P4₂/mnm SnO₂(100)", "family": "junctions of semiconductors and insulators", "design": {"substrate": "SnO2", "film": "GeTe Fm-3m", "fit": 1}, "method": "One abrupt interface between two stoichiometric slabs in vacuum, at 0 K, with the film strained to the substrate. Indices are on the axes of each space group's standard setting. Each crystal was relaxed beforehand in r²SCAN+rVV10 in VASP. The learned potential PET-MAD ranked its faces and endings, and with D3 chose the arrangement, and but for magnetic metals and some other magnets set the film's thinning and inner displacements and each slab's far face, which DFT holds as they are. r²SCAN+rVV10 in our DFT code (PAW, 480 eV, dipole correction) relaxed up to 6 Å on each side of the interface, and the same atoms of each slab alone, for up to three pairs of endings. The values are those of the pair with the highest work of separation less the cost of its two cuts, which is the potential's less what the bare slabs gain in DFT. Band edges are those of the unstrained bulk crystals in HSE06, plus any spin–orbit shift from r²SCAN in VASP, lined up by the atoms' potentials in each slab's middle, and followed to the interface along any field there.", "check_against_measurements": {"summary": "The valence offsets were compared with published measurements on 103 pairs, whatever face was measured, and the conduction offsets on 40, many of them derived from measured gaps. They were 0.91 and 0.93 eV off (root mean square). Half of the valence offsets were within 0.38 eV, but 19 missed by over 1 eV, and the worst by 3.9 eV. Sorted afterwards, those with a face that is said to be made neutral by a partly filled plane, or with a warning of a field, did no better than predicting no change, and those with a gap of over 6 eV were about 1.2 eV off. The work and the dipole are unchecked. About a fifth of the library was added after this comparison: most of its magnets, ordered alloys and semimetals, every crystal of over 24 atoms, and those with Pr, Nd or a noble gas.", "properties": {"valence offset": {"bar": "missed, with a mean error in a change of 0.92 eV, against a bar of 0.35 and 1.76 for predicting no change", "least_change_taken_as_resolved": "0.95 eV"}, "conduction offset": {"bar": "missed, with a mean error in a change of 0.70 eV, against a bar of 0.35 and 1.42 for predicting no change", "least_change_taken_as_resolved": "0.95 eV"}}}, "known_limit": "Our DFT code often warns that a k-mesh, which is shifted off Γ, lacks the crystal's symmetry. For 107 bulk crystals with that warning, the HSE06 gaps were within 0.1 eV of VASP's. Its effect on the slabs is untested.", "warnings": ["Spin–orbit coupling may close or invert GeTe's gap, which these edges don't allow for, so they may be out by a few tenths of an eV.", "Nothing tests how far the two crystals would react in time, or whether this interface could be grown. Other faces, endings or oxygen contents can give very different values."], "caution": "Some of these results are doubtful; see the notes after them.", "substrate": {"formula": "SnO2", "space_group": "P4_2/mnm", "lattice_lengths_A": [4.752, 4.752, 3.205], "face": "(100)", "cells_in_the_ending": 1, "outer_planes_before_relaxing": "O, Sn at 0.9 Å, O at 1.8 Å, O at 2.4 Å", "on_the_relaxed_bare_face": "each element's outermost atom lies at a depth of 0.0 Å for O and 1.0 Å for Sn", "hse06_gap_eV": 2.85, "r2scan_rvv10_gap_without_spin_orbit_coupling_eV": 1.75, "spin_orbit_coupling_included": true, "bare_ionisation_energy_eV": 9.28, "bare_electron_affinity_eV": 6.43}, "film": {"formula": "GeTe", "space_group": "Fm-3m", "lattice_lengths_A": [5.945, 5.945, 5.945], "face": "(100)", "cells_in_the_ending": 1, "outer_planes_before_relaxing": "GeTe, GeTe at 3.0 Å", "on_the_relaxed_bare_face": "each element's outermost atom lies at a depth of 0.0 Å for Te and 0.2 Å for Ge", "note": "The lattice lengths are the unstrained crystal's, and the bare levels the strained film's.", "hse06_gap_eV": 0.28, "r2scan_rvv10_gap_without_spin_orbit_coupling_eV": 0.12, "spin_orbit_coupling_included": true, "bare_ionisation_energy_eV": 4.38, "bare_electron_affinity_eV": 4.09}, "fit": "5 cells of GeTe(100) on 6 of SnO₂(100), with [031] along [010], in 91.4 Å² and 224 atoms; the film is strained by +2.3% and +1.1% in the plane and +0.1% along its normal", "values": {"valence_offset_eV": 3.79, "conduction_offset_eV": 1.21, "work_of_separation_J_per_m2": 0.47, "shortest_distance_across_A": 1.86, "interface_dipole_eV": -1.12, "alignment": "a broken gap (type III), with the lower conduction edge in SnO₂ and the higher valence edge in GeTe"}, "standard_errors": {"valence_offset_eV": 0.2, "conduction_offset_eV": 0.2, "interface_dipole_eV": 0.2}, "definitions": {"valence_offset_eV": "The film's valence edge less the substrate's.", "conduction_offset_eV": "The film's conduction edge less the substrate's.", "work_of_separation_J_per_m2": "The energy to part the interface into two relaxed slabs, with the film still strained.", "shortest_distance_across_A": "The shortest distance between an atom of the substrate and one of the film.", "interface_dipole_eV": "How far joining raises the film's levels against the substrate's, from where a common vacuum level puts them.", "standard_errors": "Rough allowances for tied endings, a field in a slab, charge in r²SCAN's bands or a semimetal's gap on the k-mesh. They aren't statistical, and leave out the method's own error."}, "search": ["the learned potential PET-MAD, with D3's dispersion, relaxed 32 placings, and has a work of separation of 0.50 J/m² for this one", "SnO₂ ends, before relaxing and in one cell of its face, in O, Sn at 0.9 Å, O at 1.8 Å, O at 2.4 Å", "GeTe ends, before relaxing and in one cell of its face, in GeTe, GeTe at 3.0 Å"], "other_endings": [], "bonding": "shortest distance across 1.86 Å (Ge–O, the film's atom first); contacts within 1.17 times their covalent radii and 0.7 Å of both atoms' shortest: Ge–O 4.4 per nm² at 1.86–2.09 Å", "structure": {"cell_A": [[0.0, 9.504, 0.0], [-9.614, 0.0, 0.0], [0.0, 0.0, 56.0]], "symbols": "O Sn O O Sn O O Sn O O Sn O O Sn O O Sn O O Sn O O Sn O O Sn O O Sn O O Sn O O Sn O O Sn O O Sn O O Sn O O Sn O O Sn O O Sn O O Sn O O Sn O O Sn O O Sn O O Sn O O Sn O O Sn O O Sn O O Sn O O Sn O O Sn O O Sn O O Sn O O Sn O O Sn O O Sn O O Sn O O Sn O O Sn O O Sn O O Sn O O Sn O O Sn O O Sn O O Sn O O Sn O O Sn O O Sn O O Sn O O Sn O Ge Te Ge Te Ge Te Ge Te Ge Te Ge Te Ge Te Ge Te Ge Te Ge Te Ge Te Ge Te Ge Te Ge Te Ge Te Ge Te Ge Te Ge Te Ge Te Ge Te Ge Te Ge Te Ge Te Ge Te Ge Te Ge Te Ge Te Ge Te Ge Te Ge Te Ge Te Ge Te Ge Te Ge Te Ge Te Ge Te Ge Te Ge Te Ge Te Ge Te", "substrate_atoms": 144, "positions_from_the_learned_potential_A": [[-6.41, 1.73, 6.88], [-4.81, 2.32, 7.92], [-6.41, 3.43, 8.78], [-4.81, 0.97, 9.44], [-6.41, 0.01, 10.32], [-4.81, 3.82, 11.23], [-6.41, 1.45, 11.78], [-4.81, 2.38, 12.69], [-6.41, 3.3, 13.62], [-4.81, 0.92, 14.14], [-6.41, 0.0, 15.07], [-4.81, 3.83, 15.99], [-6.41, 1.45, 16.52], [-4.81, 2.38, 17.44], [-6.41, 3.3, 18.37], [-4.81, 0.92, 18.9], [-6.41, 0.0, 19.82], [-4.8, 3.83, 20.78], [-6.41, 1.46, 21.28], [-4.82, 2.35, 22.2], [-6.42, 3.33, 23.14], [-4.93, 1.0, 23.77], [-6.45, 9.42, 24.49], [-4.8, 4.1, 25.61], [-6.41, 6.48, 6.88], [-4.81, 7.07, 7.92], [-6.41, 8.18, 8.78], [-4.81, 5.72, 9.44], [-6.41, 4.76, 10.32], [-4.81, 8.57, 11.23], [-6.41, 6.2, 11.78], [-4.81, 7.13, 12.69], [-6.41, 8.05, 13.62], [-4.81, 5.68, 14.14], [-6.41, 4.75, 15.07], [-4.81, 8.58, 15.99], [-6.41, 6.2, 16.52], [-4.81, 7.13, 17.44], [-6.41, 8.05, 18.37], [-4.81, 5.68, 18.9], [-6.41, 4.75, 19.82], [-4.8, 8.61, 20.77], [-6.37, 6.18, 21.31], [-4.78, 7.19, 22.21], [-6.46, 8.04, 23.06], [-4.82, 5.81, 23.73], [-6.4, 4.74, 24.56], [-5.11, 8.38, 25.6], [-3.21, 1.73, 6.88], [-1.6, 2.32, 7.92], [-3.2, 3.43, 8.78], [-1.6, 0.97, 9.44], [-3.21, 0.01, 10.32], [-1.6, 3.82, 11.23], [-3.2, 1.45, 11.78], [-1.6, 2.38, 12.69], [-3.2, 3.3, 13.62], [-1.6, 0.92, 14.14], [-3.2, 0.0, 15.07], [-1.6, 3.83, 15.99], [-3.2, 1.45, 16.52], [-1.6, 2.38, 17.44], [-3.2, 3.3, 18.37], [-1.6, 0.92, 18.9], [-3.2, 0.0, 19.82], [-1.61, 3.83, 20.78], [-3.21, 1.41, 21.35], [-1.59, 2.34, 22.19], [-3.2, 3.24, 23.14], [-1.46, 0.99, 23.74], [-3.2, 0.14, 24.86], [-1.64, 3.89, 25.58], [-3.21, 6.48, 6.88], [-1.6, 7.07, 7.92], [-3.2, 8.18, 8.78], [-1.6, 5.72, 9.44], [-3.21, 4.76, 10.32], [-1.6, 8.57, 11.23], [-3.2, 6.2, 11.78], [-1.6, 7.13, 12.69], [-3.2, 8.05, 13.62], [-1.6, 5.68, 14.14], [-3.2, 4.75, 15.07], [-1.6, 8.58, 15.99], [-3.2, 6.2, 16.52], [-1.6, 7.13, 17.44], [-3.2, 8.05, 18.37], [-1.6, 5.68, 18.9], [-3.2, 4.75, 19.82], [-1.6, 8.61, 20.79], [-3.19, 6.18, 21.37], [-1.63, 7.19, 22.25], [-3.19, 8.11, 23.24], [-1.62, 5.8, 23.87], [-3.25, 4.71, 24.5], [-1.1, 8.69, 25.91], [-0.0, 1.73, 6.88], [-8.01, 2.32, 7.92], [-9.61, 3.43, 8.78], [-8.01, 0.97, 9.44], [-0.0, 0.01, 10.32], [-8.01, 3.82, 11.23], [-9.61, 1.45, 11.78], [-8.01, 2.38, 12.69], [0.0, 3.3, 13.62], [-8.01, 0.92, 14.14], [0.0, 0.0, 15.07], [-8.01, 3.83, 15.99], [0.0, 1.45, 16.52], [-8.01, 2.38, 17.44], [0.0, 3.3, 18.37], [-8.01, 0.92, 18.9], [0.0, 0.0, 19.82], [-8.01, 3.88, 20.78], [-9.6, 1.46, 21.28], [-8.01, 2.41, 22.15], [-9.6, 3.34, 23.14], [-7.98, 1.06, 23.65], [-9.52, 9.49, 24.5], [-8.03, 4.39, 25.87], [-0.0, 6.48, 6.88], [-8.01, 7.07, 7.92], [-9.61, 8.18, 8.78], [-8.01, 5.72, 9.44], [-0.0, 4.76, 10.32], [-8.01, 8.57, 11.23], [-9.61, 6.2, 11.78], [-8.01, 7.13, 12.69], [0.0, 8.05, 13.62], [-8.01, 5.68, 14.14], [0.0, 4.75, 15.07], [-8.01, 8.58, 15.99], [0.0, 6.2, 16.52], [-8.01, 7.13, 17.44], [0.0, 8.05, 18.37], [-8.01, 5.68, 18.9], [0.0, 4.75, 19.82], [-8.02, 8.59, 20.75], [-0.05, 6.16, 21.35], [-8.02, 7.08, 22.12], [-9.58, 8.01, 23.14], [-8.01, 5.74, 23.73], [-9.61, 4.73, 24.57], [-7.97, 8.98, 25.64], [-5.42, 3.63, 48.95], [-8.59, 4.44, 49.12], [-8.35, 4.54, 46.3], [-5.69, 3.49, 46.19], [-5.56, 3.55, 43.1], [-8.45, 4.5, 43.1], [-8.45, 4.5, 40.12], [-5.56, 3.55, 40.12], [-5.56, 3.55, 37.15], [-8.45, 4.5, 37.15], [-8.45, 4.5, 34.17], [-5.56, 3.55, 34.17], [-5.72, 3.86, 31.11], [-8.47, 4.52, 31.22], [-8.17, 4.67, 28.0], [-5.51, 3.77, 28.42], [-1.57, 5.53, 48.95], [-4.74, 6.34, 49.12], [-4.5, 6.44, 46.3], [-1.85, 5.39, 46.19], [-1.72, 5.45, 43.1], [-4.6, 6.4, 43.1], [-4.6, 6.4, 40.12], [-1.72, 5.45, 40.12], [-1.72, 5.45, 37.15], [-4.6, 6.4, 37.15], [-4.6, 6.4, 34.17], [-1.72, 5.45, 34.17], [-1.81, 5.73, 30.91], [-4.63, 6.41, 31.26], [-4.9, 7.35, 27.12], [-1.62, 5.71, 28.19], [-3.5, 9.33, 48.95], [-6.67, 0.63, 49.12], [-6.43, 0.74, 46.3], [-3.77, 9.2, 46.19], [-3.64, 9.25, 43.1], [-6.52, 0.7, 43.1], [-6.52, 0.7, 40.12], [-3.64, 9.25, 40.12], [-3.64, 9.25, 37.15], [-6.52, 0.7, 37.15], [-6.52, 0.7, 34.17], [-3.64, 9.25, 34.17], [-3.62, 9.47, 31.09], [-6.48, 0.72, 31.1], [-6.29, 1.17, 28.35], [-3.65, 0.02, 28.34], [-9.26, 1.73, 48.95], [-2.82, 2.54, 49.12], [-2.58, 2.64, 46.3], [-9.54, 1.59, 46.19], [-9.41, 1.65, 43.1], [-2.68, 2.6, 43.1], [-2.68, 2.6, 40.12], [-9.41, 1.65, 40.12], [-9.41, 1.65, 37.15], [-2.68, 2.6, 37.15], [-2.68, 2.6, 34.17], [-9.41, 1.65, 34.17], [-9.57, 1.91, 30.94], [-2.7, 2.6, 31.23], [-2.17, 3.17, 27.38], [-9.4, 1.89, 28.08], [-7.34, 7.43, 48.95], [-0.9, 8.24, 49.12], [-0.66, 8.34, 46.3], [-7.61, 7.29, 46.19], [-7.48, 7.35, 43.1], [-0.75, 8.3, 43.1], [-0.75, 8.3, 40.12], [-7.48, 7.35, 40.12], [-7.48, 7.35, 37.15], [-0.75, 8.3, 37.15], [-0.75, 8.3, 34.17], [-7.48, 7.35, 34.17], [-7.51, 7.55, 30.92], [-0.78, 8.31, 31.25], [-0.76, 8.65, 27.71], [-7.53, 7.47, 28.18]], "relaxed_positions_A": [[-6.41, 1.73, 6.88], [-4.81, 2.32, 7.92], [-6.41, 3.43, 8.78], [-4.81, 0.97, 9.44], [-6.41, 0.01, 10.32], [-4.81, 3.82, 11.23], [-6.41, 1.45, 11.78], [-4.81, 2.38, 12.69], [-6.41, 3.3, 13.62], [-4.81, 0.92, 14.14], [-6.41, 0.0, 15.07], [-4.81, 3.83, 15.99], [-6.41, 1.45, 16.52], [-4.81, 2.38, 17.44], [-6.41, 3.3, 18.37], [-4.81, 0.92, 18.9], [-6.41, 0.0, 19.82], [-4.81, 3.81, 20.74], [-6.43, 1.45, 21.28], [-4.82, 2.35, 22.2], [-6.43, 3.36, 23.09], [-4.92, 1.02, 23.78], [-6.46, 9.43, 24.5], [-4.82, 4.0, 25.56], [-6.41, 6.48, 6.88], [-4.81, 7.07, 7.92], [-6.41, 8.18, 8.78], [-4.81, 5.72, 9.44], [-6.41, 4.76, 10.32], [-4.81, 8.57, 11.23], [-6.41, 6.2, 11.78], [-4.81, 7.13, 12.69], [-6.41, 8.05, 13.62], [-4.81, 5.68, 14.14], [-6.41, 4.75, 15.07], [-4.81, 8.58, 15.99], [-6.41, 6.2, 16.52], [-4.81, 7.13, 17.44], [-6.41, 8.05, 18.37], [-4.81, 5.68, 18.9], [-6.41, 4.75, 19.82], [-4.8, 8.59, 20.74], [-6.38, 6.18, 21.29], [-4.79, 7.18, 22.22], [-6.46, 8.09, 23.02], [-4.82, 5.81, 23.73], [-6.4, 4.74, 24.56], [-5.07, 8.39, 25.53], [-3.21, 1.73, 6.88], [-1.6, 2.32, 7.92], [-3.2, 3.43, 8.78], [-1.6, 0.97, 9.44], [-3.21, 0.01, 10.32], [-1.6, 3.82, 11.23], [-3.2, 1.45, 11.78], [-1.6, 2.38, 12.69], [-3.2, 3.3, 13.62], [-1.6, 0.92, 14.14], [-3.2, 0.0, 15.07], [-1.6, 3.83, 15.99], [-3.2, 1.45, 16.52], [-1.6, 2.38, 17.44], [-3.2, 3.3, 18.37], [-1.6, 0.92, 18.9], [-3.2, 0.0, 19.82], [-1.6, 3.81, 20.75], [-3.21, 1.41, 21.32], [-1.59, 2.36, 22.21], [-3.21, 3.29, 23.09], [-1.49, 1.0, 23.75], [-3.21, 0.09, 24.84], [-1.67, 3.77, 25.54], [-3.21, 6.48, 6.88], [-1.6, 7.07, 7.92], [-3.2, 8.18, 8.78], [-1.6, 5.72, 9.44], [-3.21, 4.76, 10.32], [-1.6, 8.57, 11.23], [-3.2, 6.2, 11.78], [-1.6, 7.13, 12.69], [-3.2, 8.05, 13.62], [-1.6, 5.68, 14.14], [-3.2, 4.75, 15.07], [-1.6, 8.58, 15.99], [-3.2, 6.2, 16.52], [-1.6, 7.13, 17.44], [-3.2, 8.05, 18.37], [-1.6, 5.68, 18.9], [-3.2, 4.75, 19.82], [-1.6, 8.59, 20.75], [-3.2, 6.19, 21.33], [-1.63, 7.17, 22.25], [-3.2, 8.13, 23.2], [-1.64, 5.79, 23.85], [-3.25, 4.69, 24.53], [-1.22, 8.7, 25.83], [-0.0, 1.73, 6.88], [-8.01, 2.32, 7.92], [-9.61, 3.43, 8.78], [-8.01, 0.97, 9.44], [-0.0, 0.01, 10.32], [-8.01, 3.82, 11.23], [-9.61, 1.45, 11.78], [-8.01, 2.38, 12.69], [0.0, 3.3, 13.62], [-8.01, 0.92, 14.14], [0.0, 0.0, 15.07], [-8.01, 3.83, 15.99], [0.0, 1.45, 16.52], [-8.01, 2.38, 17.44], [0.0, 3.3, 18.37], [-8.01, 0.92, 18.9], [0.0, 0.0, 19.82], [-8.02, 3.85, 20.74], [-9.6, 1.46, 21.28], [-8.02, 2.42, 22.17], [-9.6, 3.37, 23.13], [-8.0, 1.1, 23.7], [-9.54, 9.49, 24.5], [-7.98, 4.34, 25.86], [-0.0, 6.48, 6.88], [-8.01, 7.07, 7.92], [-9.61, 8.18, 8.78], [-8.01, 5.72, 9.44], [-0.0, 4.76, 10.32], [-8.01, 8.57, 11.23], [-9.61, 6.2, 11.78], [-8.01, 7.13, 12.69], [0.0, 8.05, 13.62], [-8.01, 5.68, 14.14], [0.0, 4.75, 15.07], [-8.01, 8.58, 15.99], [0.0, 6.2, 16.52], [-8.01, 7.13, 17.44], [0.0, 8.05, 18.37], [-8.01, 5.68, 18.9], [0.0, 4.75, 19.82], [-8.02, 8.56, 20.72], [-0.05, 6.17, 21.32], [-8.02, 7.08, 22.14], [-9.59, 8.05, 23.1], [-8.01, 5.75, 23.73], [-9.63, 4.74, 24.64], [-8.0, 8.85, 25.58], [-5.54, 3.65, 48.84], [-8.71, 4.46, 49.0], [-8.47, 4.56, 46.18], [-5.81, 3.51, 46.08], [-5.68, 3.57, 42.98], [-8.57, 4.52, 42.98], [-8.57, 4.52, 40.01], [-5.68, 3.57, 40.01], [-5.68, 3.57, 37.03], [-8.57, 4.52, 37.03], [-8.57, 4.52, 34.06], [-5.68, 3.57, 34.06], [-5.41, 3.77, 31.05], [-8.54, 4.54, 31.12], [-8.11, 4.62, 27.94], [-5.49, 3.71, 28.33], [-1.69, 5.55, 48.84], [-4.86, 6.36, 49.0], [-4.62, 6.46, 46.18], [-1.96, 5.41, 46.08], [-1.84, 5.47, 42.98], [-4.72, 6.42, 42.98], [-4.72, 6.42, 40.01], [-1.84, 5.47, 40.01], [-1.84, 5.47, 37.03], [-4.72, 6.42, 37.03], [-4.72, 6.42, 34.06], [-1.84, 5.47, 34.06], [-1.55, 5.66, 30.82], [-4.67, 6.45, 31.13], [-4.85, 7.3, 27.04], [-1.49, 5.72, 28.04], [-3.62, 9.35, 48.84], [-6.79, 0.66, 49.0], [-6.55, 0.76, 46.18], [-3.89, 9.22, 46.08], [-3.76, 9.27, 42.98], [-6.64, 0.72, 42.98], [-6.64, 0.72, 40.01], [-3.76, 9.27, 40.01], [-3.76, 9.27, 37.03], [-6.64, 0.72, 37.03], [-6.64, 0.72, 34.06], [-3.76, 9.27, 34.06], [-3.44, 9.41, 31.04], [-6.65, 0.74, 30.96], [-6.3, 1.13, 28.21], [-3.63, 0.02, 28.26], [-9.38, 1.75, 48.84], [-2.94, 2.56, 49.0], [-2.7, 2.66, 46.18], [-9.66, 1.61, 46.08], [-9.53, 1.67, 42.98], [-2.8, 2.62, 42.98], [-2.8, 2.62, 40.01], [-9.53, 1.67, 40.01], [-9.53, 1.67, 37.03], [-2.8, 2.62, 37.03], [-2.8, 2.62, 34.06], [-9.53, 1.67, 34.06], [-9.36, 1.84, 30.84], [-2.77, 2.64, 31.13], [-2.14, 3.17, 27.37], [-9.36, 1.85, 27.96], [-7.46, 7.45, 48.84], [-1.02, 8.26, 49.0], [-0.78, 8.36, 46.18], [-7.73, 7.32, 46.08], [-7.6, 7.37, 42.98], [-0.87, 8.32, 42.98], [-0.87, 8.32, 40.01], [-7.6, 7.37, 40.01], [-7.6, 7.37, 37.03], [-0.87, 8.32, 37.03], [-0.87, 8.32, 34.06], [-7.6, 7.37, 34.06], [-7.29, 7.4, 30.82], [-0.84, 8.35, 31.15], [-0.85, 8.65, 27.65], [-7.46, 7.42, 28.08]], "largest_force_eV_per_A": 0.038}, "notes_on_the_results": {"warnings": ["In r²SCAN's narrower gaps the two crystals' bands overlap, so charge that passes between them may make the offsets too small.", "The joined cell has rearranged, moving an atom of Ge in GeTe by 1.4 Å, and another search could end elsewhere."]}, "run_times": ["structure search with the learned potential PET-MAD and D3 (224 atoms): 517 s on 16 vCPUs (AMD EPYC).", "r²SCAN+rVV10 potentials and edges of a bulk crystal in our DFT code, 2 runs (2 to 6 atoms): 3 to 6 s each on 16 vCPUs (AMD EPYC, Intel Xeon).", "HSE06 band edges of a bulk crystal in our DFT code, 2 runs (2 to 6 atoms): 5 s each on 16 vCPUs (AMD EPYC).", "r²SCAN+rVV10 relaxation of a slab in our DFT code, 3 runs (80 to 224 atoms): 98 to 598 s each on 16 vCPUs (AMD EPYC).", "r²SCAN+rVV10 single point of a slab in our DFT code, 3 runs (80 to 224 atoms): 33 to 261 s each on 16 vCPUs (AMD EPYC)."]}